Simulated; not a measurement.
{"material": "P-4m2 InGaAs₂(100) [zincblende (110)] on Pca2₁ ZrO₂(110)", "family": "junctions of semiconductors and insulators", "design": {"substrate": "ZrO2 Pca2_1", "film": "InGaAs2", "fit": 1}, "method": "One abrupt interface between two stoichiometric slabs in vacuum, at 0 K, with the film strained to the substrate. Indices are on the axes of each space group's standard setting. Each crystal was relaxed beforehand in r²SCAN+rVV10 in VASP. The learned potential PET-MAD ranked its faces and endings, and with D3 chose the arrangement, and but for magnetic metals and some other magnets set the film's thinning and inner displacements and each slab's far face, which DFT holds as they are. r²SCAN+rVV10 in our DFT code (PAW, 480 eV, dipole correction) relaxed up to 6 Å on each side of the interface, and the same atoms of each slab alone, for up to three pairs of endings. The values are those of the pair with the highest work of separation less the cost of its two cuts, which is the potential's less what the bare slabs gain in DFT. Band edges are those of the unstrained bulk crystals in HSE06, plus any spin–orbit shift from r²SCAN in VASP, lined up by the atoms' potentials in each slab's middle, and followed to the interface along any field there.", "check_against_measurements": {"summary": "The valence offsets were compared with published measurements on 103 pairs, whatever face was measured, and the conduction offsets on 40, many of them derived from measured gaps. They were 0.91 and 0.93 eV off (root mean square). Half of the valence offsets were within 0.38 eV, but 19 missed by over 1 eV, and the worst by 3.9 eV. Sorted afterwards, those with a face that is said to be made neutral by a partly filled plane, or with a warning of a field, did no better than predicting no change, and those with a gap of over 6 eV were about 1.2 eV off. The work and the dipole are unchecked. About a fifth of the library was added after this comparison: most of its magnets, ordered alloys and semimetals, every crystal of over 24 atoms, and those with Pr, Nd or a noble gas.", "properties": {"valence offset": {"bar": "missed, with a mean error in a change of 0.92 eV, against a bar of 0.35 and 1.76 for predicting no change", "least_change_taken_as_resolved": "0.95 eV"}, "conduction offset": {"bar": "missed, with a mean error in a change of 0.70 eV, against a bar of 0.35 and 1.42 for predicting no change", "least_change_taken_as_resolved": "0.95 eV"}}}, "warnings": ["Under this face, InGaAs₂'s ordered cell has planes with unlike shares of In and Ga, where a random alloy's are alike. So its bare levels and the values belong to this ordering and ending, and needn't be the alloy's.", "InGaAs₂ is a small ordered cell, which stands for a crystal whose mixed atoms are usually disordered. Its gap and band edges may differ from a random one's by a few tenths of an eV.", "Nothing tests how far the two crystals would react in time, or whether this interface could be grown. Other faces, endings or oxygen contents can give very different values."], "caution": "Some of these results are doubtful; see the notes after them.", "substrate": {"formula": "ZrO2", "space_group": "Pca2_1", "lattice_lengths_A": [5.272, 5.064, 5.085], "face": "(110)", "cells_in_the_ending": 1, "outer_planes_before_relaxing": "ZrO₃, Zr at 0.4 Å, O at 0.9 Å, O at 1.3 Å", "on_the_relaxed_bare_face": "each element's outermost atom lies at a depth of 0.0 Å for O and 0.4 Å for Zr", "hse06_gap_eV": 5.5, "r2scan_rvv10_gap_without_spin_orbit_coupling_eV": 4.39, "spin_orbit_coupling_included": true, "bare_ionisation_energy_eV": 6.95, "bare_electron_affinity_eV": 1.45}, "film": {"formula": "InGaAs2", "space_group": "P-4m2", "lattice_lengths_A": [4.129, 4.129, 5.929], "face": "(100)", "cells_in_the_ending": 1, "outer_planes_before_relaxing": "GaAs, InAs at 2.1 Å", "on_the_relaxed_bare_face": "each element's outermost atom lies at a depth of 0.0 Å for As, 0.8 Å for Ga and 2.2 Å for In", "note": "The lattice lengths are the unstrained crystal's, and the bare levels the strained film's.", "hse06_gap_eV": 0.56, "r2scan_rvv10_gap_without_spin_orbit_coupling_eV": 0.33, "spin_orbit_coupling_included": true, "bare_ionisation_energy_eV": 5.19, "bare_electron_affinity_eV": 4.63}, "fit": "3 cells of InGaAs₂(100) on 2 of ZrO₂(110), with [011] along [1-10], in 74.3 Å² and 192 atoms; the film is strained by +1.5% and −0.3% in the plane and −0.2% along its normal", "values": {"valence_offset_eV": 2.91, "conduction_offset_eV": -2.03, "work_of_separation_J_per_m2": 0.78, "shortest_distance_across_A": 1.83, "interface_dipole_eV": 1.16, "alignment": "straddling (type I), with the lower conduction edge in InGaAs₂ and the higher valence edge in InGaAs₂"}, "standard_errors": {"work_of_separation_J_per_m2": 0.02, "valence_offset_eV": 0.11, "conduction_offset_eV": 0.11, "interface_dipole_eV": 0.01, "shortest_distance_across_A": 0.13}, "definitions": {"valence_offset_eV": "The film's valence edge less the substrate's.", "conduction_offset_eV": "The film's conduction edge less the substrate's.", "work_of_separation_J_per_m2": "The energy to part the interface into two relaxed slabs, with the film still strained.", "shortest_distance_across_A": "The shortest distance between an atom of the substrate and one of the film.", "interface_dipole_eV": "How far joining raises the film's levels against the substrate's, from where a common vacuum level puts them.", "standard_errors": "Rough allowances for tied endings, a field in a slab, charge in r²SCAN's bands or a semimetal's gap on the k-mesh. They aren't statistical, and leave out the method's own error."}, "search": ["the learned potential PET-MAD, with D3's dispersion, relaxed 128 placings of 4 pairs of endings, and has a work of separation of 0.79 J/m² for this one", "ZrO₂ ends, before relaxing and in one cell of its face, in ZrO₃, Zr at 0.4 Å, O at 0.9 Å, O at 1.3 Å", "InGaAs₂ ends, before relaxing and in one cell of its face, in GaAs, InAs at 2.1 Å", "InGaAs₂'s indices are on its ordered cell's axes, and its (100) is the (110) face of its parent zincblende"], "other_endings": ["in the same DFT with InGaAs₂ ending in InAs, GaAs at 2.1 Å, which ranks 0.03 J/m² behind: valence offset +3.12 eV, conduction offset −1.82 eV, dipole +1.13 eV and work of separation 0.75 J/m², with a bare ionisation energy of 4.95 eV for InGaAs₂ and In–O nearest across (its joined cell's furthest atom, of O, moved 0.90 Å; less sure, for the start of a reaction or of mixing)", "in the same DFT with ZrO₂ ending in O, Zr₂O at 0.6 Å, O₂ at 0.9 Å, ZrO₃ at 2.4 Å and InGaAs₂ ending in InAs, GaAs at 2.1 Å, which ranks 0.12 J/m² behind: valence offset +3.45 eV, conduction offset −1.50 eV, dipole +1.34 eV and work of separation 0.80 J/m², with a bare ionisation energy of 7.06 eV for ZrO₂, a bare ionisation energy of 4.95 eV for InGaAs₂ and In–O nearest across (its joined cell's furthest atom, of O, moved 1.89 Å; less sure, for a rearranged joined cell and the start of a reaction or of mixing)", "another pair of endings ties with the first, in this ranking or in the potential's alone, so its values could have come first"], "bonding": "shortest distance across 1.83 Å (Ga–O, the film's atom first); contacts within 1.17 times their covalent radii and 0.7 Å of both atoms' shortest: Ga–O 1.3 per nm² at 1.83 Å, As–Zr 2.7 per nm² at 2.91–3.01 Å", "structure": {"cell_A": [[0.0, 7.31, 0.0], [-10.171, 0.0, 0.0], [0.0, 0.0, 56.0]], "symbols": "O O O Zr Zr O O Zr Zr O O O O O O Zr Zr O O Zr Zr O O O O O O Zr Zr O O Zr Zr O O O O O O Zr Zr O O Zr Zr O O O O O O Zr Zr O O Zr Zr O O O O O O Zr Zr O O Zr Zr O O O O O O Zr Zr O O Zr Zr O O O O O O Zr Zr O O Zr Zr O O O O O O Zr Zr O O Zr Zr O O O O O O Zr Zr O O Zr Zr O O O In As Ga As In As Ga As In As Ga As In As Ga As In As Ga As In As Ga As In As Ga As In As Ga As In As Ga As In As Ga As In As Ga As In As Ga As In As Ga As In As Ga As In As Ga As In As Ga As In As Ga As In As Ga As", "substrate_atoms": 120, "positions_from_the_learned_potential_A": [[-3.87, 3.36, 7.03], [-1.64, 0.46, 7.06], [-1.23, 3.26, 7.24], [-5.05, 4.95, 7.48], [-5.15, 1.58, 7.51], [-4.23, 6.87, 7.57], [-1.77, 5.37, 8.39], [-2.53, 3.38, 8.82], [-2.52, 7.21, 8.83], [-3.81, 1.69, 9.14], [-4.31, 4.56, 9.25], [-1.24, 1.62, 9.26], [-3.82, 6.86, 10.63], [-1.82, 3.97, 10.68], [-1.27, 6.76, 10.8], [-5.06, 1.26, 10.95], [-5.1, 5.09, 11.09], [-4.37, 3.1, 11.55], [-1.83, 1.59, 12.0], [-2.53, 6.93, 12.51], [-2.53, 3.4, 12.64], [-3.81, 5.25, 12.76], [-4.38, 0.7, 12.86], [-1.27, 5.11, 12.89], [-3.81, 3.08, 14.31], [-1.83, 0.18, 14.34], [-1.27, 2.94, 14.44], [-5.08, 4.8, 14.56], [-5.08, 1.26, 14.69], [-4.38, 6.6, 15.2], [-1.83, 5.1, 15.65], [-2.53, 3.13, 16.16], [-2.53, 6.9, 16.29], [-3.81, 1.45, 16.42], [-4.38, 4.2, 16.51], [-1.27, 1.31, 16.54], [-3.81, 6.58, 17.96], [-1.83, 3.69, 17.99], [-1.27, 6.45, 18.09], [-5.08, 0.99, 18.21], [-5.08, 4.77, 18.34], [-4.38, 2.8, 18.85], [-1.81, 1.31, 19.34], [-2.51, 6.65, 19.82], [-2.54, 3.14, 19.96], [-3.84, 5.01, 20.03], [-4.28, 0.47, 20.22], [-1.29, 4.83, 20.22], [-3.79, 3.11, 21.8], [-1.72, 7.15, 21.72], [-1.24, 2.62, 21.7], [-5.19, 4.61, 21.8], [-5.08, 1.04, 22.02], [-4.28, 6.2, 22.64], [-1.7, 4.82, 23.1], [-2.4, 2.82, 23.5], [-2.54, 6.66, 23.54], [-3.58, 1.17, 23.29], [-3.56, 3.74, 24.8], [-1.21, 1.11, 24.12], [-8.96, 3.36, 7.03], [-6.73, 0.46, 7.06], [-6.32, 3.26, 7.24], [-10.13, 4.95, 7.48], [-0.07, 1.58, 7.51], [-9.32, 6.87, 7.57], [-6.86, 5.37, 8.39], [-7.62, 3.38, 8.82], [-7.6, 7.21, 8.83], [-8.89, 1.69, 9.14], [-9.4, 4.56, 9.25], [-6.33, 1.62, 9.26], [-8.91, 6.86, 10.63], [-6.91, 3.97, 10.68], [-6.36, 6.76, 10.8], [-10.14, 1.26, 10.95], [-0.02, 5.09, 11.09], [-9.46, 3.1, 11.55], [-6.92, 1.59, 12.0], [-7.62, 6.93, 12.51], [-7.62, 3.4, 12.64], [-8.9, 5.25, 12.76], [-9.46, 0.7, 12.86], [-6.36, 5.11, 12.89], [-8.9, 3.08, 14.31], [-6.92, 0.18, 14.34], [-6.36, 2.94, 14.44], [-10.16, 4.8, 14.56], [-10.16, 1.26, 14.69], [-9.46, 6.6, 15.2], [-6.92, 5.1, 15.65], [-7.62, 3.13, 16.16], [-7.62, 6.9, 16.29], [-8.9, 1.45, 16.42], [-9.46, 4.2, 16.51], [-6.36, 1.31, 16.54], [-8.9, 6.58, 17.96], [-6.92, 3.69, 17.99], [-6.36, 6.45, 18.09], [-10.16, 0.99, 18.21], [-10.16, 4.77, 18.34], [-9.46, 2.8, 18.85], [-6.89, 1.26, 19.34], [-7.65, 6.6, 19.76], [-7.63, 3.07, 19.89], [-8.9, 4.94, 20.04], [-9.42, 0.41, 20.16], [-6.38, 4.8, 20.16], [-8.85, 2.73, 21.54], [-6.73, 6.99, 21.58], [-6.34, 2.69, 21.72], [-10.12, 4.46, 21.95], [-10.11, 0.96, 22.01], [-9.31, 6.27, 22.41], [-6.71, 4.78, 23.25], [-7.67, 2.79, 23.43], [-7.56, 6.7, 23.41], [-8.8, 1.07, 23.57], [-9.36, 3.79, 23.71], [-6.31, 0.94, 23.77], [-4.53, 6.43, 48.34], [-3.64, 4.07, 48.97], [-4.29, 3.13, 46.78], [-3.38, 0.8, 46.74], [-4.29, 6.76, 44.65], [-3.52, 4.23, 44.67], [-4.3, 3.13, 42.6], [-3.38, 0.8, 42.6], [-4.28, 6.77, 40.54], [-3.51, 4.25, 40.54], [-4.3, 3.13, 38.48], [-3.38, 0.8, 38.48], [-4.28, 6.77, 36.42], [-3.51, 4.25, 36.42], [-4.3, 3.13, 34.36], [-3.38, 0.8, 34.36], [-4.28, 6.77, 32.3], [-3.51, 4.25, 32.3], [-4.27, 3.09, 30.26], [-3.37, 0.76, 30.25], [-4.23, 6.63, 28.24], [-3.46, 4.14, 28.21], [-4.34, 2.91, 26.25], [-3.49, 0.48, 26.1], [-7.92, 1.55, 48.34], [-7.03, 6.51, 48.97], [-7.68, 5.57, 46.78], [-6.77, 3.24, 46.74], [-7.68, 1.89, 44.65], [-6.91, 6.67, 44.67], [-7.69, 5.56, 42.6], [-6.77, 3.24, 42.6], [-7.67, 1.89, 40.54], [-6.9, 6.69, 40.54], [-7.69, 5.56, 38.48], [-6.77, 3.24, 38.48], [-7.67, 1.89, 36.42], [-6.9, 6.69, 36.42], [-7.69, 5.56, 34.36], [-6.77, 3.24, 34.36], [-7.67, 1.89, 32.3], [-6.9, 6.69, 32.3], [-7.72, 5.52, 30.31], [-6.77, 3.21, 30.23], [-7.72, 1.88, 28.16], [-6.85, 6.71, 28.35], [-7.86, 5.32, 26.68], [-6.83, 3.18, 26.09], [-1.14, 3.99, 48.34], [-0.25, 1.64, 48.97], [-0.9, 0.69, 46.78], [-10.16, 5.67, 46.74], [-0.9, 4.32, 44.65], [-0.13, 1.8, 44.67], [-0.9, 0.69, 42.6], [-10.16, 5.67, 42.6], [-0.89, 4.33, 40.54], [-0.11, 1.81, 40.54], [-0.9, 0.69, 38.48], [-10.16, 5.67, 38.48], [-0.89, 4.33, 36.42], [-0.11, 1.81, 36.42], [-0.9, 0.69, 34.36], [-10.16, 5.67, 34.36], [-0.89, 4.33, 32.3], [-0.11, 1.81, 32.3], [-0.9, 0.72, 30.18], [-0.02, 5.67, 30.2], [-0.84, 4.45, 27.99], [-0.14, 1.91, 28.09], [-1.03, 0.63, 26.12], [-10.09, 5.73, 25.79]], "relaxed_positions_A": [[-3.87, 3.36, 7.03], [-1.64, 0.46, 7.06], [-1.23, 3.26, 7.24], [-5.05, 4.95, 7.48], [-5.15, 1.58, 7.51], [-4.23, 6.87, 7.57], [-1.77, 5.37, 8.39], [-2.53, 3.38, 8.82], [-2.52, 7.21, 8.83], [-3.81, 1.69, 9.14], [-4.31, 4.56, 9.25], [-1.24, 1.62, 9.26], [-3.82, 6.86, 10.63], [-1.82, 3.97, 10.68], [-1.27, 6.76, 10.8], [-5.06, 1.26, 10.95], [-5.1, 5.09, 11.09], [-4.37, 3.1, 11.55], [-1.83, 1.59, 12.0], [-2.53, 6.93, 12.51], [-2.53, 3.4, 12.64], [-3.81, 5.25, 12.76], [-4.38, 0.7, 12.86], [-1.27, 5.11, 12.89], [-3.81, 3.08, 14.31], [-1.83, 0.18, 14.34], [-1.27, 2.94, 14.44], [-5.08, 4.8, 14.56], [-5.08, 1.26, 14.69], [-4.38, 6.6, 15.2], [-1.83, 5.1, 15.65], [-2.53, 3.13, 16.16], [-2.53, 6.9, 16.29], [-3.81, 1.45, 16.42], [-4.38, 4.2, 16.51], [-1.27, 1.31, 16.54], [-3.81, 6.58, 17.96], [-1.83, 3.69, 17.99], [-1.27, 6.45, 18.09], [-5.08, 0.99, 18.21], [-5.08, 4.77, 18.34], [-4.38, 2.8, 18.85], [-1.82, 1.31, 19.31], [-2.51, 6.65, 19.82], [-2.53, 3.14, 19.97], [-3.84, 5.0, 20.02], [-4.29, 0.47, 20.22], [-1.28, 4.83, 20.2], [-3.78, 3.1, 21.82], [-1.71, 7.12, 21.65], [-1.22, 2.65, 21.66], [-5.17, 4.63, 21.81], [-5.07, 1.03, 22.05], [-4.23, 6.19, 22.62], [-1.67, 4.83, 23.15], [-2.4, 2.79, 23.5], [-2.47, 6.71, 23.52], [-3.64, 1.16, 23.4], [-3.37, 3.59, 25.0], [-1.2, 1.08, 23.85], [-8.96, 3.36, 7.03], [-6.73, 0.46, 7.06], [-6.32, 3.26, 7.24], [-10.13, 4.95, 7.48], [-0.07, 1.58, 7.51], [-9.32, 6.87, 7.57], [-6.86, 5.37, 8.39], [-7.62, 3.38, 8.82], [-7.6, 7.21, 8.83], [-8.89, 1.69, 9.14], [-9.4, 4.56, 9.25], [-6.33, 1.62, 9.26], [-8.91, 6.86, 10.63], [-6.91, 3.97, 10.68], [-6.36, 6.76, 10.8], [-10.14, 1.26, 10.95], [-0.02, 5.09, 11.09], [-9.46, 3.1, 11.55], [-6.92, 1.59, 12.0], [-7.62, 6.93, 12.51], [-7.62, 3.4, 12.64], [-8.9, 5.25, 12.76], [-9.46, 0.7, 12.86], [-6.36, 5.11, 12.89], [-8.9, 3.08, 14.31], [-6.92, 0.18, 14.34], [-6.36, 2.94, 14.44], [-10.16, 4.8, 14.56], [-10.16, 1.26, 14.69], [-9.46, 6.6, 15.2], [-6.92, 5.1, 15.65], [-7.62, 3.13, 16.16], [-7.62, 6.9, 16.29], [-8.9, 1.45, 16.42], [-9.46, 4.2, 16.51], [-6.36, 1.31, 16.54], [-8.9, 6.58, 17.96], [-6.92, 3.69, 17.99], [-6.36, 6.45, 18.09], [-10.16, 0.99, 18.21], [-10.16, 4.77, 18.34], [-9.46, 2.8, 18.85], [-6.88, 1.27, 19.34], [-7.67, 6.62, 19.77], [-7.64, 3.08, 19.91], [-8.9, 4.94, 20.04], [-9.41, 0.43, 20.15], [-6.38, 4.8, 20.17], [-8.85, 2.75, 21.57], [-6.71, 6.97, 21.6], [-6.33, 2.69, 21.74], [-10.12, 4.48, 21.96], [-10.11, 0.99, 22.06], [-9.29, 6.3, 22.4], [-6.63, 4.78, 23.32], [-7.64, 2.81, 23.47], [-7.54, 6.69, 23.42], [-8.76, 1.08, 23.6], [-9.27, 3.88, 23.73], [-6.29, 0.91, 23.78], [-4.38, 6.26, 48.61], [-3.5, 3.91, 49.24], [-4.14, 2.97, 47.05], [-3.23, 0.64, 47.01], [-4.14, 6.6, 44.92], [-3.37, 4.07, 44.95], [-4.15, 2.96, 42.88], [-3.23, 0.64, 42.88], [-4.13, 6.6, 40.82], [-3.36, 4.09, 40.82], [-4.15, 2.96, 38.76], [-3.23, 0.64, 38.76], [-4.13, 6.6, 36.7], [-3.36, 4.09, 36.7], [-4.15, 2.96, 34.64], [-3.23, 0.64, 34.64], [-4.13, 6.6, 32.58], [-3.36, 4.09, 32.57], [-4.12, 2.92, 30.53], [-3.24, 0.58, 30.49], [-4.09, 6.48, 28.42], [-3.35, 3.98, 28.46], [-4.16, 2.77, 26.43], [-3.26, 0.36, 26.27], [-7.77, 1.39, 48.61], [-6.89, 6.35, 49.24], [-7.53, 5.41, 47.05], [-6.62, 3.07, 47.01], [-7.53, 1.73, 44.92], [-6.76, 6.51, 44.95], [-7.54, 5.4, 42.88], [-6.62, 3.07, 42.88], [-7.52, 1.73, 40.82], [-6.75, 6.52, 40.82], [-7.54, 5.4, 38.76], [-6.62, 3.07, 38.76], [-7.52, 1.73, 36.7], [-6.75, 6.52, 36.7], [-7.54, 5.4, 34.64], [-6.62, 3.07, 34.64], [-7.52, 1.73, 32.58], [-6.75, 6.52, 32.57], [-7.55, 5.37, 30.56], [-6.61, 3.05, 30.48], [-7.5, 1.76, 28.35], [-6.71, 6.57, 28.56], [-7.75, 5.13, 26.92], [-6.68, 3.06, 26.2], [-0.99, 3.83, 48.61], [-0.11, 1.48, 49.24], [-0.75, 0.53, 47.05], [-10.01, 5.51, 47.01], [-0.75, 4.16, 44.92], [0.02, 1.64, 44.95], [-0.76, 0.53, 42.88], [-10.01, 5.51, 42.88], [-0.74, 4.17, 40.82], [0.03, 1.65, 40.82], [-0.76, 0.53, 38.76], [-10.01, 5.51, 38.76], [-0.74, 4.17, 36.7], [0.03, 1.65, 36.7], [-0.76, 0.53, 34.64], [-10.01, 5.51, 34.64], [-0.74, 4.17, 32.58], [0.03, 1.65, 32.57], [-0.76, 0.52, 30.55], [0.14, 5.5, 30.47], [-0.75, 4.25, 28.3], [0.06, 1.75, 28.54], [-0.91, 0.26, 26.91], [-10.02, 5.52, 26.08]], "largest_force_eV_per_A": 0.079}, "notes_on_the_results": {"warnings": ["The joined cell has rearranged, moving an atom of O in ZrO₂ by 1.6 Å, and another search could end elsewhere.", "The crystals have begun to react or mix, and the values include that. These atoms have lost at least half of their shortest bonds to their own crystal, and are bonded to the other: 1 O of ZrO₂ (from Zr to Ga)."]}, "run_times": ["structure search with the learned potential PET-MAD and D3 (192 atoms): 780 s on 16 vCPUs (Intel Xeon).", "r²SCAN+rVV10 potentials and edges of a bulk crystal in our DFT code, 2 runs (4 to 12 atoms): 6 to 8 s each on 16 vCPUs (AMD EPYC, Intel Xeon).", "HSE06 band edges of a bulk crystal in our DFT code, 2 runs (4 to 12 atoms): 7 to 8 s each on 16 vCPUs (AMD EPYC).", "r²SCAN+rVV10 relaxation of a slab in our DFT code, 7 runs (72 to 192 atoms): 73 to 1,244 s each on 16 vCPUs (Intel Xeon).", "r²SCAN+rVV10 single point of a slab in our DFT code, 7 runs (72 to 192 atoms): 58 to 409 s each on 16 vCPUs (Intel Xeon)."]}